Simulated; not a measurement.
{"property": "binding of a point defect to a dislocation", "host": "Ru", "host_structure": "hcp", "dislocation": "basal ⟨a⟩ edge dislocation", "burgers_vector": "1/3⟨11-20⟩, 2.69 Å long", "line": "⟨1-100⟩", "glide_plane": "(0001)", "defect": "Pd in place of Ru", "series": ["Substitutes for Ru, and its vacancy, at the basal ⟨a⟩ edge dislocation in Ru, by defect", "Pd in place of Ru at the dislocations of Ru, by dislocation", "Substitutional Pd at the basal ⟨a⟩ edge dislocation in hcp elements, by host"], "definition": "The defect's energy in the perfect crystal less that at its best place found at the core, each over the same cell without it, so that a positive value means attraction. The defect is defined by the atoms added and removed, and may take any shape.", "cell": "A periodic cell of 744 atoms, 9.3 Å long along the line, has two straight dislocations of opposite sign. Each lies 23 Å from the nearest other, and the cell was strained to cancel its mean normal stresses across the line, which leaves shear stresses of up to 1.7 GPa. Like dislocations repeat every 42 Å on a glide plane, which makes a split or spread core narrower than a lone one. One dislocation takes the defect.", "method": "Plane-wave PAW DFT in our DFT code, at 0 K, with no vibrations or spin–orbit coupling. Every run has a cutoff of 330 eV (the middle of its fade, and below the program's default for many elements), with our DFT code's larger frozen core for Ru, and Gaussian smearing of 0.25 eV. PBEsol relaxed the structures, at its own lattice. The values in r²SCAN and RPBE are single points on those, scaled to each one's own volume. Each supercell's energy follows our DFT code's search for lower electronic states, magnetic ones included. The reference is a perfect supercell of 256 atoms with the same length along the line. Forces are under 0.02 eV/Å, with the atoms over 11 Å across the line from the defect held, on a 1×1×2 k-mesh that is shifted by a quarter step. Half-shifted meshes of 2×2×6 and 3×3×7 in the two cells, run from the same moments with no new search, change PBEsol's binding by +0.01 eV, which is added to each method's value. They also decide between places within 0.08 eV.", "search": "At the core the learned potential PET-MAD made 47 relaxations, from unlike sites and from random leaps. DFT relaxed 6 structures: the lowest of those and some sites picked for their strain or bonding. The perfect crystal was searched likewise, with 1 in DFT.", "known_errors": "This kind of calculation narrowly missed its check against measurements. r²SCAN gave 9 of 13 bindings within a factor of 1.5 (median error 18%), while H in Al, N in Fe, O in Ta and Ag in Al were 36 to 70% too weak. Differences between like cases had 13 of 16 signs right, but a median error of 53%, where 50% was allowed. That covers only the hosts Al, Fe, Ni, Cu, Ag, Ta and W. In a test with embedded-atom potentials, this cell bound a vacancy 35% more strongly in Mg and 9% more strongly in Zr than a cell over twice as wide. In 5 DFT repeats, a line at least half as long again changed the binding by 0.015 eV (3%) on average. In 11 random cases, a search twice as wide and from another seed changed none by over 0.03 eV (3%). On nine bindings in Al, Cu, Mo and W, eight of them in smaller cells, r²SCAN in VASP differed by 0.012 eV (2%) on average, and by at most 0.035 eV (9%). On 27 in Al, Nb and Ta it differed by 0.029 eV (4%) on average, and most for Fe, whose moments differed too: by 0.12 eV (14%) in Ta, and by 0.23 eV in Nb, where our DFT code found no binding. In 58 tests of r²SCAN, PBEsol and RPBE on small cells, these settings gave forces within 0.5% of those at 600 eV with the default cores.", "binding_energy_eV": {"PBEsol": 0.79, "r²SCAN": 0.88, "RPBE": 0.83}, "agreement": "All find attraction. They span 0.09 eV, or 11% of their mean size.", "by_place": {"about": "PBEsol's binding at each unlike place that it relaxed, on the relaxations' mesh, plus the finer meshes' change of the best place's binding. So the other rows can be 0.1 eV off.", "columns": ["x from the core's middle (Å)", "y", "the clean site's volume (% over the crystal's)", "nearest atoms", "binding (eV)"], "rows": [[-1.2, 1.8, 11.2, "11 Ru at 2.58–3.08 Å", 0.79], [1.8, 1.8, 10.3, "11 Ru at 2.59–3.05 Å", 0.72], [3.3, 1.8, 12.0, "13 Ru at 2.60–3.21 Å", 0.57], [-3.5, -0.4, -2.5, "11 Ru at 2.52–2.72 Å", 0.28], [8.3, -10.9, -0.2, "12 Ru at 2.65–2.71 Å", 0.0, "between the dislocations"], [-2.3, -2.6, -5.0, "12 Ru at 2.57–2.72 Å", -0.1]]}, "structures_in_PBEsol": {"about": "Of the main states. Atoms are given in Å from the guest, with z along the line, and at the core y normal to (0001). The crystal's nearest neighbours are 2.66 Å apart. A Löwdin charge depends on its basis, and suits only a comparison of the two places.", "clean_core": {"atoms_unlike_the_crystal's_by_common_neighbour_analysis_in_4.66_ang_of_line": {"fcc": 4, "other": 10}}, "at_the_core": {"ang_from_the_core's_middle": 2.2, "side": "away from the extra half-plane (stretched)", "clean_site's_Voronoi_volume_percent_over_the_crystal's": 11.2, "nearest_atoms": "11 Ru at 2.58–3.08 Å", "ang_off_its_site": 0.14, "host_atoms_that_moved_over_0.3_bonds": 0, "Lowdin_charge_e": 0.22, "moment_added_to_the_cell_muB": 0.0, "atoms": ["Pd 0.00 0.00 0.00", "Ru 0.18 -2.32 -1.10", "Ru 0.06 2.08 1.56", "Ru -1.43 2.10 -0.83", "Ru 1.58 2.08 -0.77", "Ru -1.04 -2.27 1.25", "Ru -1.69 -0.01 2.29", "Ru 1.78 0.04 -2.31", "Ru 1.42 -2.25 1.22", "Ru -1.70 0.01 -2.42", "Ru 1.76 0.00 2.38", "Ru -3.08 0.08 -0.10", "Ru 3.26 0.00 -0.02", "Ru -2.29 -2.19 -1.03", "Ru 2.64 -2.24 -1.10", "Ru 0.06 2.06 -3.08", "Ru -2.83 2.15 1.48", "Ru 3.00 2.09 1.52"]}, "in_the_perfect_crystal": {"nearest_atoms": "12 Ru at 2.66–2.71 Å", "ang_off_its_site": 0.0, "host_atoms_that_moved_over_0.3_bonds": 0, "Lowdin_charge_e": 0.3, "moment_added_to_the_cell_muB": 0.0, "atoms": ["Pd 0.00 0.00 0.00", "Ru 0.00 2.16 1.56", "Ru 0.00 -2.16 1.56", "Ru 1.35 -2.15 -0.78", "Ru 1.35 2.15 -0.79", "Ru -1.36 -2.15 -0.78", "Ru -1.36 2.16 -0.79", "Ru 1.35 0.00 2.35", "Ru -1.36 0.00 -2.34", "Ru 1.36 0.00 -2.35", "Ru 2.71 0.00 0.00", "Ru -2.71 0.00 0.00", "Ru -1.35 0.00 2.35", "Ru 2.69 -2.12 1.55", "Ru 2.69 2.12 1.55", "Ru -2.69 -2.12 1.55", "Ru 0.00 -2.12 -3.11", "Ru -2.69 2.12 1.55", "Ru 0.00 2.12 -3.11"]}}, "run_times": ["PBEsol relaxation of the host alone in the dipole's cell, with a search for lower electronic states, in our DFT code (744 atoms): 293 s on one H200.", "a search of a defect's sites and shapes, with the learned potential PET-MAD, 2 runs (256 to 744 atoms): 99 to 216 s each on 16 vCPUs (Intel Xeon).", "PBEsol relaxation of the defect in the dipole's cell, with a search for lower electronic states, in our DFT code, 6 runs (744 atoms): 212 to 237 s each on one H100.", "PBEsol single point of the host alone in the dipole's cell, on a finer mesh, in our DFT code, 2 runs (744 atoms): 91 to 172 s each on one H200.", "PBEsol single point of the defect in the dipole's cell, on a finer mesh, in our DFT code, which lacked memory, which ended unfinished, 2 runs: 720 to 741 s each on 32 vCPUs (AMD EPYC, Intel Xeon).", "PBEsol single point of the defect in the dipole's cell, on a finer mesh, in our DFT code, 2 runs (744 atoms): 180 to 190 s each on one H100.", "r²SCAN single point of the defect in the dipole's cell, with a search for lower electronic states, in our DFT code (744 atoms): 374 s on one H100.", "r²SCAN single point of the host alone in the dipole's cell, with a search for lower electronic states, in our DFT code (744 atoms): 313 s on one H200.", "RPBE single point of the defect in the dipole's cell, with a search for lower electronic states, in our DFT code (744 atoms): 204 s on one H100.", "RPBE single point of the host alone in the dipole's cell, with a search for lower electronic states, in our DFT code (744 atoms): 185 s on one H200.", "PBEsol relaxation of the host alone in the perfect supercell, with a search for lower electronic states, in our DFT code (256 atoms): 671 s on 16 vCPUs (AMD EPYC).", "PBEsol relaxation of the defect in the perfect supercell, with a search for lower electronic states, in our DFT code (256 atoms): 28 s on one H100.", "PBEsol single point of the host alone in the perfect supercell, on a finer mesh, in our DFT code (256 atoms): 28 s on one H200.", "PBEsol single point of the defect in the perfect supercell, on a finer mesh, in our DFT code (256 atoms): 31 s on one H100.", "r²SCAN single point of the defect in the perfect supercell, with a search for lower electronic states, in our DFT code (256 atoms): 38 s on one H100.", "r²SCAN single point of the host alone in the perfect supercell, with a search for lower electronic states, in our DFT code (256 atoms): 1,040 s on 16 vCPUs (AMD EPYC).", "RPBE single point of the defect in the perfect supercell, with a search for lower electronic states, in our DFT code (256 atoms): 23 s on one H100.", "RPBE single point of the host alone in the perfect supercell, with a search for lower electronic states, in our DFT code (256 atoms): 582 s on 16 vCPUs (AMD EPYC)."]}